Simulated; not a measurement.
{"formula": "YTaN2", "space_group": "P6_3/mmc", "property": "plasma frequency and Fermi velocity", "method": {"name": "r²SCAN", "program": "The DFT code and BoltzTraP2 26.3.1", "known_error": "In our tests on 28 metals, its plasma frequencies missed the measured ones by 13% in the median and were mostly too high, most of all in the magnets Fe and FeSn, at 1.7 and 2.6 times the measured."}, "notes": ["BoltzTraP2 interpolated the bands from 1127 irreducible k-points. The sums over the Fermi surface are at 300 K, without spin–orbit coupling. The plasma frequency is Drude's, unscreened. All electrons are taken to have one mean free path λ, which isn't calculated. Correlations that make electrons heavier are left out."], "caution": "Some of these results are doubtful; see the notes after them.", "values": {"plasma_frequency_eV": 0.93, "rms_fermi_velocity_1e5_m_per_s": 4.1, "resistivity_times_mean_free_path_1e-16_ohm_m2": 253, "lowest_plasma_frequency_eV": 0.87, "highest_plasma_frequency_eV": 0.96, "resistivity_times_mean_free_path_along_best_axis_1e-16_ohm_m2": 238, "resistivity_times_mean_free_path_along_worst_axis_1e-16_ohm_m2": 261}, "structure": {"cell": {"a": 3.171, "c": 11.07}, "sites": [["Y", "2a", 0, 0, 0], ["Ta", "2c", "1/3", "2/3", 0.25], ["N", "4f", "1/3", "2/3", 0.6331]], "relaxed_in": "r²SCAN", "starting_structure": "a guess, made by putting other elements into another crystal's structure, and relaxing or resizing it with learned potentials"}, "ground_state": {"method": "r²SCAN", "program": "dft", "energy_above_hull_meV_per_atom": 24, "magnetic_order": "none"}, "notes_on_the_results": {"notes": ["The plasma frequency is 0.96 eV in the ab plane and 0.87 along c, with a root mean square of 0.93. On their own k-mesh, these sums have 0.024 states per eV and atom at the Fermi level.", "The resistivity times λ is 261 × 10⁻¹⁶ Ω m² in the ab plane and 238 along c, with a harmonic mean of 253.", "In this method it has few carriers, whose number rests on a slight overlap of the bands, so these figures are only rough.", "The remaining notes are on the crystal's structure and ground state.", "The ground state's bands, in r²SCAN, touch or overlap only slightly, and that functional can close a real gap."]}, "run_times": {"this_property": ["r²SCAN single point with band energies, 2 runs (8 atoms, 576 k-points): 12 s (bands at 81 k-points) and 16 s (bands at 192 k-points) on 4 vCPUs (AMD EPYC).", "r²SCAN single point with band energies, 5 runs (8 atoms, 576 k-points): from 6 s (bands at 425 k-points) to 12 s (bands at 320 k-points) on 16 vCPUs (AMD EPYC), summing to 44 s.", "BoltzTraP2, band interpolation and Boltzmann transport, 4 runs (8 atoms, 3 bands): from 6 s (81 irreducible k-points) to 18 s (1,127 irreducible k-points) on 4 vCPUs (AMD EPYC), summing to 36 s.", "Together these used 16 vCPU-minutes."]}}